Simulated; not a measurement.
{"formula": "LaAgAl4Ge2", "space_group": "R-3m", "property": "plasma frequency and Fermi velocity", "method": {"name": "r²SCAN", "program": "The DFT code and BoltzTraP2 26.3.1", "known_error": "In our tests on 28 metals, its plasma frequencies missed the measured ones by 13% in the median and were mostly too high, most of all in the magnets Fe and FeSn, at 1.7 and 2.6 times the measured."}, "notes": ["BoltzTraP2 interpolated the bands from 130 irreducible k-points. The sums over the Fermi surface are at 300 K, without spin–orbit coupling. The plasma frequency is Drude's, unscreened. All electrons are taken to have one mean free path λ, which isn't calculated. Correlations that make electrons heavier are left out."], "structure": {"cell": {"a": 4.252, "c": 32.065}, "sites": [["La", "3a", 0, 0, 0], ["Ag", "3b", 0, 0, 0.5], ["Al", "6c", 0, 0, 0.1915], ["Al", "6c", 0, 0, 0.419], ["Ge", "6c", 0, 0, 0.2737]], "relaxed_in": "r²SCAN", "starting_structure": "a guess, made by putting other elements into another crystal's structure, and relaxing or resizing it with learned potentials"}, "values": {"plasma_frequency_eV": 3.58, "rms_fermi_velocity_1e5_m_per_s": 7.12, "resistivity_times_mean_free_path_1e-16_ohm_m2": 28.1, "lowest_plasma_frequency_eV": 1.82, "highest_plasma_frequency_eV": 4.19, "resistivity_times_mean_free_path_along_best_axis_1e-16_ohm_m2": 20.7, "resistivity_times_mean_free_path_along_worst_axis_1e-16_ohm_m2": 99.6}, "ground_state": {"method": "r²SCAN", "program": "dft", "energy_above_hull_meV_per_atom": 0, "magnetic_order": "none"}, "notes_on_the_results": {"notes": ["The plasma frequency is 4.19 eV in the ab plane and 1.82 along c, with a root mean square of 3.58. On their own k-mesh, these sums have 0.20 states per eV and atom at the Fermi level.", "The resistivity times λ is 20.7 × 10⁻¹⁶ Ω m² in the ab plane and 99.6 along c, with a harmonic mean of 28.1."]}, "run_times": {"this_property": ["r²SCAN single point with band energies (8 atoms, 338 k-points, bands at 66 k-points): 15 s on 4 vCPUs (AMD EPYC).", "r²SCAN single point with band energies, 2 runs (8 atoms, 338 k-points): 9 s (bands at 130 k-points) and 10 s (bands at 320 k-points) on 16 vCPUs (AMD EPYC).", "BoltzTraP2, band interpolation and Boltzmann transport, 2 runs (8 atoms, 4 bands): 4 s (66 irreducible k-points) and 5 s (130 irreducible k-points) on 4 vCPUs (Intel Xeon).", "Together these used 6.7 vCPU-minutes."]}}